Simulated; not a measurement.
{"subject": "Diffusion of Ir's own atoms along the Σ9 (221)[1-10] symmetric tilt boundary of Ir (fcc)", "series": ["Solutes and the host's own atoms diffusing along the Σ9 (221)[1-10] symmetric tilt boundary of Ir (fcc), in which the moving element changes", "Diffusion of the host's own atoms along grain boundaries of Ir (fcc), in which the boundary changes", "Diffusion of the host's own atoms along the Σ9 (221)[1-10] symmetric tilt boundary of metals, in which the host changes"], "method": "Plane-wave PAW r²SCAN, at a cutoff of 570 eV, with no spin–orbit coupling, zero-point energy, tunnelling or entropy. The periodic cell has 152 sites and one defect, 9.8 Å from its images. Its size is fixed, as are the atoms at its second boundary, 12.5 Å away. The perfect crystal's cell has 108 sites, and meshes that are about as dense. A learned potential proposed the defect's forms and the hops between them, some of several atoms at once, within about 4.5 Å of the boundary. An optimiser of ours then relaxed on r²SCAN's forces the forms that might be lowest, and the forms and saddles of the lowest routes, aiming at 0.03 eV/Å, on 4 k-points and with a Gaussian smearing of 0.25 eV. Those runs had no spin. Each relaxed hop was traced from end to end, in steps that move no atom by more than about 1 Å, so a short one may have no points but its ends and its top. No frequencies were calculated. Each energy is a single point on 28 k-points, with a search for lower electronic states, extrapolated from a smearing of 0.15 eV. There the program solves a few k-points and interpolates to the rest, and the search's trials take a coarser mesh. The other methods are such single points on r²SCAN's deciding structures, on 28 k-points, scaled to their own volume of Ir: PBEsol (330 eV, lengths × 0.9959) and RPBE (330 eV, lengths × 1.011). Lengths, charges and moments are r²SCAN's. A route is a chain of hops that carries the defect on without end, at least partly along the named direction, and its migration barrier is its highest point over that defect's lowest form. An activation energy adds the cost of forming that defect, with the host's atoms taken from or given to the perfect crystal.", "known_errors": "In random cases without a gap, a second search, twice as hard and on another potential, changed the easiest direction's value by 0.03 eV on average (2% of the mean value), and by over 0.1 eV in 4 of 32, and the other direction's by 0.02 eV on average (1% of the mean value), and by over 0.1 eV in 3 of 32. In tests, mostly of metals' grain boundaries, a new search in a cell of about twice the area changed the easiest direction's value by 0.15 eV on average (8% of the mean value), and by over 0.1 eV in 7 of 12, and the other direction's by 0.13 eV on average (6% of the mean value), and by over 0.1 eV in 3 of 11. One ordered boundary or interface at 0 K isn't a real one, which is more disordered and has many routes.", "lab_check": "This sort missed its lab check, of activation energies in metals. Differences between guests in one metal were off by 0.41 eV, or 148% of their measured size. Differences between metals' self-diffusion were off by 0.50 eV, or 54% of their measured size. Most guests' measurements are of the triple product, which includes segregation, and were compared with the route's top over the guest in the perfect crystal. The median of three of our higher-energy boundaries stood for a polycrystal. Each was taken in its easiest direction, though a real polycrystal needs the harder ones too.", "clean_boundary": {"method": "r²SCAN", "crystal": "fcc", "sigma": 9, "disorientation_deg": 38.94, "energy_J_m2": 1.286, "excess_volume_A": 0.3, "work_of_separation_J_m2": 4.45, "roomiest_hole_radius_A": 2.12, "roomiest_hole_radius_in_the_bulk_A": 1.92, "repeat_in_coincidence_cells": 1, "found_by": "A search of 1,811 trials on interatomic potentials, ranked by the learned PET-MAD, varied the grains' slide, the boundary's number of atoms and its repeat, at the crystal's composition. r²SCAN relaxed the lowest candidates, and this is the lowest of those that ended soundly, or the simplest that ties with it."}, "in_the_perfect_crystal": [{"defect": "the Ir vacancy", "searched": {"PET-MAD": {"starts": 5, "forms": 1, "paths": 1}, "r²SCAN": {"forms": 1, "paths": 1}}, "forms": [{"form": "A", "emptiest_Ir_site_before_it_was_emptied": {"neighbours_A": {"Ir": [2.72, 2.72, 2.72, 2.72, 2.72, 2.72, 2.72, 2.72, 2.72, 2.72, 2.72, 2.72]}, "next_atom_beyond_those_A": 3.84, "Voronoi_volume_A3": 14.2}, "nearest_atom_to_that_site_now_A": 2.68, "over_the_lowest_form_eV": {"r²SCAN": 0.0}}], "formation_energy_eV": {"r²SCAN": 1.67, "PBEsol": 1.91, "RPBE": 1.58}, "main_hops": [{"hop": 1, "between_forms": ["A", "A"], "atoms_that_move_A": [["Ir", 2.64]], "Ir_at_the_top": {"neighbours_A": {"Ir": [2.49, 2.49, 2.49, 2.49, 2.9, 2.9, 2.9, 2.91]}, "next_atom_beyond_those_A": 3.6, "Voronoi_volume_A3": 17.7, "Bader_charge_e": 0.09}, "top_over_its_two_ends_eV": {"r²SCAN": [2.66, 2.66]}, "top_over_the_lowest_form_eV": {"r²SCAN": 2.66}}], "lowest_route_in_any_direction": {"hops_in_a_repeat": 1, "repeat_A": 2.72, "highest_hop": 1, "migration_barrier_eV": {"r²SCAN": 2.66, "PBEsol": 2.8, "RPBE": 2.49}}}, {"defect": "the Ir interstitial", "searched": {"PET-MAD": {"starts": 36, "forms": 2, "paths": 62}, "r²SCAN": {"forms": 2, "paths": 1}}, "forms": [{"form": "A", "Ir_atom_farthest_off_a_site": {"neighbours_A": {"Ir": [2.2, 2.39, 2.39, 2.4, 2.4, 2.76, 2.89, 2.91, 2.91, 2.93]}, "next_atom_beyond_those_A": 3.8, "Voronoi_volume_A3": 12.7, "from_the_nearest_Ir_site_A": 1.1, "Bader_charge_e": -0.03}, "host_atoms_well_off_their_sites": 2, "over_the_lowest_form_eV": {"r²SCAN": 0.0}}, {"form": "B", "Ir_atom_farthest_off_a_site": {"neighbours_A": {"Ir": [2.22, 2.22, 2.22, 2.22]}, "next_atom_beyond_those_A": 3.19, "Voronoi_volume_A3": 13.6, "from_the_nearest_Ir_site_A": 1.66, "Bader_charge_e": 0.2}, "host_atoms_well_off_their_sites": 1, "over_the_lowest_form_eV": {"r²SCAN": 1.78}}], "formation_energy_eV": {"r²SCAN": 9.38, "PBEsol": 9.79, "RPBE": 8.62}, "main_hops": [{"hop": 1, "between_forms": ["A", "A"], "atoms_that_move_A": [["Ir", 1.17], ["Ir", 0.82], ["Ir", 0.81]], "Ir_at_the_top": {"neighbours_A": {"Ir": [2.23, 2.32, 2.36, 2.36, 2.41, 2.56]}, "next_atom_beyond_those_A": 2.98, "Voronoi_volume_A3": 12.6, "Bader_charge_e": 0.02}, "top_over_its_two_ends_eV": {"r²SCAN": [0.09, 0.09]}, "top_over_the_lowest_form_eV": {"r²SCAN": 0.09}}], "lowest_route_in_any_direction": {"hops_in_a_repeat": 2, "repeat_A": 3.84, "highest_hop": 1, "migration_barrier_eV": {"r²SCAN": 0.09, "PBEsol": 0.12, "RPBE": 0.1}}}], "at_the_boundary": [{"defect": "the Ir vacancy", "searched": {"PET-MAD": {"starts": 35, "forms": 11, "paths": 84}, "r²SCAN": {"forms": 9, "paths": 3}}, "forms": [{"form": "A", "emptiest_Ir_site_before_it_was_emptied": {"height_A": 3.05, "neighbours_A": {"Ir": [2.65, 2.68, 2.68, 2.71, 2.72, 2.72, 2.72, 2.72, 2.72, 2.72, 2.72, 2.72]}, "next_atom_beyond_those_A": 3.8, "Voronoi_volume_A3": 14.0}, "nearest_atom_to_that_site_now_A": 2.55, "over_the_lowest_form_eV": {"r²SCAN": 0.0}}, {"form": "B", "emptiest_Ir_site_before_it_was_emptied": {"height_A": 1.17, "neighbours_A": {"Ir": [2.56, 2.64, 2.64, 2.68, 2.68, 2.68, 2.72, 2.72, 2.76, 2.76]}, "next_atom_beyond_those_A": 3.37, "Voronoi_volume_A3": 15.4}, "nearest_atom_to_that_site_now_A": 2.5, "over_the_lowest_form_eV": {"r²SCAN": 0.07}}, {"form": "C", "emptiest_Ir_site_before_it_was_emptied": {"height_A": 3.68, "neighbours_A": {"Ir": [2.68, 2.71, 2.71, 2.71, 2.71, 2.71, 2.72, 2.72, 2.72, 2.72, 2.76, 2.76]}, "next_atom_beyond_those_A": 3.82, "Voronoi_volume_A3": 14.2}, "nearest_atom_to_that_site_now_A": 2.63, "over_the_lowest_form_eV": {"r²SCAN": 0.18}}, {"form": "D", "emptiest_Ir_site_before_it_was_emptied": {"height_A": 4.31, "neighbours_A": {"Ir": [2.7, 2.7, 2.71, 2.71, 2.72, 2.72, 2.72, 2.72, 2.73, 2.73, 2.73, 2.73]}, "next_atom_beyond_those_A": 3.83, "Voronoi_volume_A3": 14.2}, "nearest_atom_to_that_site_now_A": 2.66, "over_the_lowest_form_eV": {"r²SCAN": 0.31}}, {"form": "E", "emptiest_Ir_site_before_it_was_emptied": {"height_A": 1.72, "neighbours_A": {"Ir": [2.68, 2.68, 2.69, 2.69, 2.72, 2.72, 2.72, 2.76, 2.76, 2.76, 2.76]}, "next_atom_beyond_those_A": 3.37, "Voronoi_volume_A3": 15.1}, "nearest_atom_to_that_site_now_A": 2.65, "over_the_lowest_form_eV": {"r²SCAN": 0.45}}, {"form": "F", "emptiest_Ir_site_before_it_was_emptied": {"height_A": 2.4, "neighbours_A": {"Ir": [2.69, 2.69, 2.7, 2.7, 2.7, 2.7, 2.72, 2.72, 2.72, 2.72, 2.73]}, "next_atom_beyond_those_A": 3.81, "Voronoi_volume_A3": 15.1}, "nearest_atom_to_that_site_now_A": 2.66, "over_the_lowest_form_eV": {"r²SCAN": 0.48}}, {"form": "G", "emptiest_Ir_site_before_it_was_emptied": {"height_A": 0.55, "neighbours_A": {"Ir": [2.56, 2.64, 2.64, 2.65, 2.68, 2.68, 2.7, 2.7, 2.72, 2.72]}, "next_atom_beyond_those_A": 3.73, "Voronoi_volume_A3": 14.9}, "nearest_atom_to_that_site_now_A": 2.47, "over_the_lowest_form_eV": {"r²SCAN": 0.62}}, {"form": "H", "emptiest_Ir_site_before_it_was_emptied": {"height_A": 0.55, "neighbours_A": {"Ir": [2.56, 2.64, 2.64, 2.65, 2.68, 2.68, 2.7, 2.7, 2.72, 2.72]}, "next_atom_beyond_those_A": 3.73, "Voronoi_volume_A3": 14.9}, "nearest_atom_to_that_site_now_A": 1.7, "host_atoms_well_off_their_sites": 1, "over_the_lowest_form_eV": {"r²SCAN": 0.72}}, {"form": "I", "emptiest_Ir_site_before_it_was_emptied": {"height_A": 1.17, "neighbours_A": {"Ir": [2.56, 2.64, 2.64, 2.68, 2.68, 2.68, 2.72, 2.72, 2.76, 2.76]}, "next_atom_beyond_those_A": 3.37, "Voronoi_volume_A3": 15.4}, "nearest_atom_to_that_site_now_A": 1.56, "host_atoms_well_off_their_sites": 1, "over_the_lowest_form_eV": {"r²SCAN": 1.19}}], "formation_energy_eV": {"r²SCAN": 1.35, "PBEsol": 1.61, "RPBE": 1.29}, "main_hops": [{"hop": 1, "between_forms": ["B", "H"], "atoms_that_move_A": [["Ir", 1.66]], "Ir_at_the_top": {"height_A": 0.17, "neighbours_A": {"Ir": [2.64, 2.64, 2.69, 2.69, 2.82, 2.82]}, "next_atom_beyond_those_A": 3.15, "Voronoi_volume_A3": 18.9, "Bader_charge_e": 0.04}, "top_over_its_two_ends_eV": {"r²SCAN": [0.97, 0.32]}, "top_over_the_lowest_form_eV": {"r²SCAN": 1.04}}, {"hop": 2, "between_forms": ["B", "I"], "atoms_that_move_A": [["Ir", 1.55]], "Ir_at_the_top": {"height_A": 0.6, "neighbours_A": {"Ir": [2.44, 2.48, 2.68, 2.68, 2.81, 2.97, 2.97, 3.0]}, "next_atom_beyond_those_A": 3.3, "Voronoi_volume_A3": 18.5, "Bader_charge_e": 0.08}, "top_over_its_two_ends_eV": {"r²SCAN": [1.36, 0.24]}, "top_over_the_lowest_form_eV": {"r²SCAN": 1.43}}, {"hop": 3, "between_forms": ["H", "B"], "atoms_that_move_A": [["Ir", 2.47], ["Ir", 1.06]], "Ir_at_the_top": {"height_A": 0.34, "neighbours_A": {"Ir": [2.43, 2.5, 2.59, 2.61, 2.65, 2.67]}, "next_atom_beyond_those_A": 3.09, "Voronoi_volume_A3": 17.2, "Bader_charge_e": 0.03}, "top_over_its_two_ends_eV": {"r²SCAN": [0.84, 1.49]}, "top_over_the_lowest_form_eV": {"r²SCAN": 1.56}}], "lowest_route_along_[1-10]": {"hops_in_a_repeat": 2, "repeat_A": {"[1-10]": 2.72, "[11-4]": 0.0}, "highest_hop": 2, "migration_barrier_eV": {"r²SCAN": 1.43, "PBEsol": 1.41, "RPBE": 1.28}}, "lowest_route_along_[11-4]": {"hops_in_a_repeat": 4, "repeat_A": {"[1-10]": 2.72, "[11-4]": 8.16}, "highest_hop": 3, "migration_barrier_eV": {"r²SCAN": 1.56, "PBEsol": 1.47, "RPBE": 1.38}}}, {"defect": "the Ir interstitial", "searched": {"PET-MAD": {"starts": 68, "forms": 4, "paths": 71}, "r²SCAN": {"forms": 4, "paths": 2, "further_tops_looked_at": 3}}, "forms": [{"form": "A", "Ir_atom_farthest_off_a_site": {"height_A": 0.36, "neighbours_A": {"Ir": [2.38, 2.38, 2.42, 2.48, 2.56, 2.56, 2.6, 2.6]}, "next_atom_beyond_those_A": 3.4, "Voronoi_volume_A3": 13.4, "from_the_nearest_Ir_site_A": 2.06, "Bader_charge_e": 0.02}, "host_atoms_well_off_their_sites": 1, "over_the_lowest_form_eV": {"r²SCAN": 0.0}}, {"form": "B", "Ir_atom_farthest_off_a_site": {"height_A": 0.17, "neighbours_A": {"Ir": [2.36, 2.46, 2.48, 2.52, 2.6, 2.61, 2.65, 2.65]}, "next_atom_beyond_those_A": 3.27, "Voronoi_volume_A3": 14.6, "from_the_nearest_Ir_site_A": 1.84, "Bader_charge_e": 0.03}, "host_atoms_well_off_their_sites": 2, "over_the_lowest_form_eV": {"r²SCAN": 1.11}}, {"form": "C", "Ir_atom_farthest_off_a_site": {"height_A": 0.16, "neighbours_A": {"Ir": [2.44, 2.49, 2.49, 2.51, 2.54, 2.54, 2.75, 2.87]}, "next_atom_beyond_those_A": 3.17, "Voronoi_volume_A3": 14.4, "from_the_nearest_Ir_site_A": 1.57, "Bader_charge_e": 0.01}, "host_atoms_well_off_their_sites": 3, "over_the_lowest_form_eV": {"r²SCAN": 1.44}}, {"form": "D", "Ir_atom_farthest_off_a_site": {"height_A": 0.04, "neighbours_A": {"Ir": [2.43, 2.48, 2.58, 2.6, 2.62, 2.66, 2.69, 2.73, 2.98, 3.16]}, "next_atom_beyond_those_A": 3.55, "Voronoi_volume_A3": 15.0, "from_the_nearest_Ir_site_A": 1.72, "Bader_charge_e": 0.01}, "host_atoms_well_off_their_sites": 3, "over_the_lowest_form_eV": {"r²SCAN": 1.68}}], "formation_energy_eV": {"r²SCAN": 2.77, "PBEsol": 2.92, "RPBE": 2.55}, "main_hops": [{"hop": 1, "between_forms": ["A", "C"], "atoms_that_move_A": [["Ir", 1.58], ["Ir", 1.23]], "Ir_at_the_top": {"height_A": 0.09, "neighbours_A": {"Ir": [2.47, 2.48, 2.51, 2.52, 2.52, 2.6]}, "next_atom_beyond_those_A": 2.91, "Voronoi_volume_A3": 14.8, "Bader_charge_e": 0.01}, "top_over_its_two_ends_eV": {"r²SCAN": [1.47, 0.03]}, "top_over_the_lowest_form_eV": {"r²SCAN": 1.47}}, {"hop": 2, "between_forms": ["A", "A"], "atoms_that_move_A": [["Ir", 2.24], ["Ir", 2.08]], "Ir_at_the_top": {"height_A": 0.74, "neighbours_A": {"Ir": [2.33, 2.36, 2.37, 2.48, 2.57, 2.82]}, "next_atom_beyond_those_A": 3.11, "Voronoi_volume_A3": 14.9, "Bader_charge_e": 0.05}, "top_over_its_two_ends_eV": {"r²SCAN": [1.9, 1.9]}, "top_over_the_lowest_form_eV": {"r²SCAN": 1.9}}], "lowest_route_along_[1-10]": {"hops_in_a_repeat": 2, "repeat_A": {"[1-10]": 5.44, "[11-4]": 0.0}, "highest_hop": 1, "migration_barrier_eV": {"r²SCAN": 1.47, "PBEsol": 1.58, "RPBE": 1.37}}, "lowest_route_along_[11-4]": {"hops_in_a_repeat": 2, "repeat_A": {"[1-10]": 2.72, "[11-4]": 8.16}, "highest_hop": 2, "migration_barrier_eV": {"r²SCAN": 1.9, "PBEsol": 1.97, "RPBE": 1.75}}}], "result": {"in the perfect crystal": {"carried_in_r²SCAN_by": "the Ir vacancy", "activation_energy_eV": {"r²SCAN": 4.33, "PBEsol": 4.71, "RPBE": 4.07}}, "along [1-10]": {"carried_in_r²SCAN_by": "the Ir vacancy", "activation_energy_eV": {"r²SCAN": 2.78, "PBEsol": 3.02, "RPBE": 2.57}}, "along [11-4]": {"carried_in_r²SCAN_by": "the Ir vacancy", "activation_energy_eV": {"r²SCAN": 2.91, "PBEsol": 3.08, "RPBE": 2.67}}, "easiest_direction_less_the_perfect_crystal_eV": {"r²SCAN": -1.55, "PBEsol": -1.69, "RPBE": -1.5}, "agreement": "The methods agree on the sign. In r²SCAN, PBEsol and RPBE the activation energy is lower along the boundary. They span 0.19 eV, or 11% of the largest.", "log10_rates": {"about": "The common logarithm of (kT/h) exp(−E/kT), per second, with that activation energy as E. The prefactor is assumed, and entropies and correlation are left out, so it may be off by a few powers of ten.", "at_100_C": {"easiest direction": {"r²SCAN": -24.7, "PBEsol": -27.9, "RPBE": -21.8, "spread": 6.1}, "perfect crystal": {"r²SCAN": -45.6, "PBEsol": -50.7, "RPBE": -42.1, "spread": 8.6}}, "at_400_C": {"easiest direction": {"r²SCAN": -7.7, "PBEsol": -9.5, "RPBE": -6.1, "spread": 3.4}, "perfect crystal": {"r²SCAN": -19.3, "PBEsol": -22.1, "RPBE": -17.3, "spread": 4.8}}}}, "structures": {"of": "the Ir vacancy, at the boundary, relaxed in r²SCAN", "cell_A": [[5.4376, 8.1564, 0.0], [-5.4376, 8.1564, 0.0], [0.0, 0.0, 24.9579]], "boundary_at_z_A": 12.48, "symbols": "Ir Ir Ir Ir Ir Ir Ir Ir Ir Ir Ir Ir Ir Ir Ir Ir Ir Ir Ir Ir Ir Ir Ir Ir Ir Ir Ir Ir Ir Ir Ir Ir Ir Ir Ir Ir Ir Ir Ir Ir Ir Ir Ir Ir Ir Ir Ir Ir Ir Ir Ir Ir Ir Ir Ir Ir Ir Ir Ir Ir Ir Ir Ir Ir Ir Ir Ir Ir Ir Ir Ir Ir Ir Ir Ir Ir Ir Ir Ir Ir Ir Ir Ir Ir Ir Ir Ir Ir Ir Ir Ir Ir Ir Ir Ir Ir Ir Ir Ir Ir Ir Ir Ir Ir Ir Ir Ir Ir Ir Ir Ir Ir Ir Ir Ir Ir Ir Ir Ir Ir Ir Ir Ir Ir Ir Ir Ir Ir Ir Ir Ir Ir Ir Ir Ir Ir Ir Ir Ir Ir Ir Ir Ir Ir Ir Ir Ir Ir Ir Ir Ir", "lowest_form_A": [[-0.68, 14.33, 0.55], [-2.04, 8.36, 1.16], [-0.68, 10.69, 1.72], [-2.04, 14.77, 23.24], [-0.68, 12.43, 23.79], [-2.04, 10.25, 24.41], [2.04, 6.18, 0.55], [0.68, 0.2, 1.16], [2.04, 2.53, 1.72], [0.68, 6.61, 23.24], [2.04, 4.28, 23.79], [0.68, 2.1, 24.41], [2.04, 14.33, 0.55], [0.68, 8.36, 1.16], [2.04, 10.69, 1.72], [0.68, 14.77, 23.24], [2.04, 12.43, 23.79], [0.68, 10.25, 24.41], [4.76, 14.33, 0.55], [3.4, 8.36, 1.16], [4.76, 10.69, 1.72], [3.4, 14.77, 23.24], [4.76, 12.43, 23.79], [3.4, 10.25, 24.41], [-2.04, 12.91, 2.41], [-0.68, 15.18, 3.06], [-2.04, 9.29, 3.69], [-0.68, 11.55, 4.32], [-2.03, 13.82, 4.99], [-0.68, 16.11, 5.6], [-2.04, 10.2, 6.24], [-0.68, 12.46, 6.92], [-2.03, 14.72, 7.53], [-0.68, 8.84, 8.17], [-2.02, 11.13, 8.81], [-2.03, 15.6, 10.07], [-0.68, 9.73, 10.73], [-1.98, 12.07, 11.27], [-0.68, 14.23, 11.83], [-2.04, 10.15, 12.99], [-0.68, 16.09, 13.63], [-2.04, 13.78, 14.19], [-0.68, 11.56, 14.86], [-2.04, 9.29, 15.52], [-0.68, 15.17, 16.14], [-2.04, 12.92, 16.77], [-0.68, 10.65, 17.44], [-2.04, 8.36, 18.07], [-0.68, 14.27, 18.71], [-2.04, 12.03, 19.35], [-0.68, 9.74, 19.97], [-2.04, 15.63, 20.65], [-0.68, 13.38, 21.27], [-2.04, 11.1, 21.9], [-0.68, 8.84, 22.55], [0.68, 4.76, 2.4], [2.04, 7.02, 3.06], [0.68, 1.14, 3.68], [2.04, 3.4, 4.31], [0.68, 5.66, 4.98], [2.04, 7.95, 5.61], [0.68, 2.04, 6.25], [2.06, 4.29, 6.89], [0.68, 6.57, 7.51], [2.04, 0.68, 8.17], [0.69, 2.93, 8.81], [2.06, 5.2, 9.42], [0.68, 7.48, 10.07], [2.02, 1.53, 10.75], [0.68, 3.88, 11.32], [2.05, 6.05, 11.92], [0.68, 1.98, 13.02], [2.04, 7.96, 13.63], [0.68, 5.63, 14.18], [2.04, 3.4, 14.87], [0.68, 1.13, 15.52], [2.04, 7.02, 16.14], [0.68, 4.76, 16.77], [2.04, 2.49, 17.44], [0.68, 0.2, 18.07], [2.04, 6.12, 18.71], [0.68, 3.87, 19.35], [2.04, 1.59, 19.97], [0.68, 7.48, 20.65], [2.04, 5.22, 21.27], [0.68, 2.94, 21.9], [2.04, 0.68, 22.55], [0.68, 12.91, 2.4], [2.04, 15.18, 3.06], [0.68, 9.29, 3.69], [2.04, 11.56, 4.31], [0.67, 13.83, 4.99], [2.04, 16.1, 5.61], [0.68, 10.2, 6.24], [2.02, 12.45, 6.89], [0.67, 14.72, 7.53], [2.03, 8.84, 8.17], [0.66, 11.13, 8.81], [2.02, 13.36, 9.42], [0.67, 15.6, 10.07], [2.05, 9.68, 10.75], [0.62, 12.07, 11.27], [2.03, 14.2, 11.92], [0.69, 10.15, 12.99], [2.04, 16.11, 13.63], [0.67, 13.78, 14.19], [2.04, 11.56, 14.87], [0.68, 9.29, 15.52], [2.04, 15.17, 16.14], [0.68, 12.92, 16.77], [2.04, 10.65, 17.44], [0.68, 8.36, 18.07], [2.04, 14.27, 18.71], [0.68, 12.03, 19.35], [2.04, 9.74, 19.97], [0.68, 15.63, 20.65], [2.04, 13.38, 21.27], [0.68, 11.1, 21.9], [2.04, 8.84, 22.55], [3.4, 12.91, 2.4], [4.76, 15.18, 3.06], [3.4, 9.3, 3.68], [4.76, 11.55, 4.31], [3.4, 13.82, 4.98], [4.76, 16.11, 5.61], [3.4, 10.2, 6.25], [4.76, 12.44, 6.88], [3.4, 14.73, 7.51], [4.76, 8.81, 8.18], [3.39, 11.09, 8.81], [4.76, 13.37, 9.42], [3.4, 15.64, 10.06], [4.76, 9.7, 10.75], [3.4, 12.04, 11.32], [4.76, 14.22, 11.92], [3.4, 10.14, 13.01], [4.76, 16.14, 13.62], [3.4, 13.78, 14.18], [4.76, 11.56, 14.87], [3.4, 9.29, 15.52], [4.76, 15.18, 16.14], [3.4, 12.92, 16.77], [4.76, 10.65, 17.44], [3.4, 8.36, 18.07], [4.76, 14.27, 18.71], [3.4, 12.03, 19.35], [4.76, 9.74, 19.98], [3.4, 15.63, 20.65], [4.76, 13.38, 21.27], [3.4, 11.1, 21.9], [4.76, 8.84, 22.55]], "top_of_the_easiest_route_A": [[-0.68, 14.33, 0.55], [-2.04, 8.36, 1.16], [-0.68, 10.69, 1.72], [-2.04, 14.77, 23.24], [-0.68, 12.43, 23.79], [-2.04, 10.25, 24.41], [2.04, 6.18, 0.55], [0.68, 0.2, 1.16], [2.04, 2.53, 1.72], [0.68, 6.61, 23.24], [2.04, 4.28, 23.79], [0.68, 2.1, 24.41], [2.04, 14.33, 0.55], [0.68, 8.36, 1.16], [2.04, 10.69, 1.72], [0.68, 14.77, 23.24], [2.04, 12.43, 23.79], [0.68, 10.25, 24.41], [4.76, 14.33, 0.55], [3.4, 8.36, 1.16], [4.76, 10.69, 1.72], [3.4, 14.77, 23.24], [4.76, 12.43, 23.79], [3.4, 10.25, 24.41], [-2.04, 12.91, 2.4], [-0.68, 15.17, 3.06], [-2.04, 9.29, 3.7], [-0.69, 11.55, 4.31], [-2.04, 13.82, 4.98], [-0.69, 16.1, 5.6], [-2.04, 10.19, 6.25], [-0.69, 12.44, 6.9], [-2.04, 14.7, 7.51], [-0.69, 8.83, 8.2], [-2.04, 11.1, 8.85], [-0.68, 13.3, 9.54], [-2.09, 15.62, 10.04], [-0.68, 9.71, 10.74], [-0.79, 14.45, 11.92], [-1.99, 10.18, 12.93], [-0.66, 16.18, 13.68], [-2.06, 13.8, 14.21], [-0.67, 11.57, 14.8], [-2.02, 9.31, 15.5], [-0.67, 15.18, 16.16], [-2.02, 12.92, 16.77], [-0.67, 10.66, 17.43], [-2.03, 8.37, 18.05], [-0.67, 14.28, 18.71], [-2.03, 12.03, 19.35], [-0.68, 9.75, 19.97], [-2.04, 15.63, 20.65], [-0.68, 13.38, 21.28], [-2.04, 11.1, 21.9], [-0.68, 8.84, 22.54], [0.68, 4.76, 2.4], [2.04, 7.02, 3.06], [0.68, 1.14, 3.68], [2.03, 3.39, 4.3], [0.67, 5.66, 4.98], [2.04, 7.94, 5.61], [0.68, 2.03, 6.25], [2.04, 4.28, 6.89], [0.68, 6.55, 7.51], [2.03, 0.68, 8.18], [0.69, 2.94, 8.82], [2.05, 5.18, 9.44], [0.66, 7.48, 10.07], [2.04, 1.56, 10.76], [0.67, 3.89, 11.3], [2.07, 6.02, 11.92], [0.72, 2.01, 13.01], [2.07, 7.93, 13.66], [0.67, 5.64, 14.17], [2.05, 3.42, 14.85], [0.72, 1.15, 15.52], [2.05, 7.02, 16.16], [0.69, 4.76, 16.77], [2.06, 2.51, 17.44], [0.69, 0.22, 18.07], [2.05, 6.12, 18.71], [0.69, 3.88, 19.35], [2.05, 1.59, 19.97], [0.68, 7.48, 20.64], [2.04, 5.22, 21.28], [0.68, 2.95, 21.9], [2.04, 0.68, 22.55], [0.68, 12.91, 2.41], [2.04, 15.18, 3.06], [0.67, 9.29, 3.7], [2.03, 11.55, 4.31], [0.67, 13.82, 4.98], [2.02, 16.09, 5.62], [0.66, 10.19, 6.25], [2.02, 12.43, 6.89], [0.66, 14.7, 7.52], [2.02, 8.84, 8.17], [0.66, 11.1, 8.85], [2.02, 13.35, 9.43], [0.69, 15.62, 10.08], [2.06, 9.7, 10.75], [-0.2, 12.09, 11.88], [1.96, 14.12, 11.91], [0.72, 10.07, 12.99], [2.05, 16.12, 13.6], [0.67, 13.78, 14.15], [2.05, 11.56, 14.87], [0.69, 9.29, 15.53], [2.04, 15.18, 16.12], [0.69, 12.92, 16.77], [2.05, 10.66, 17.44], [0.69, 8.37, 18.07], [2.04, 14.28, 18.7], [0.69, 12.03, 19.35], [2.04, 9.74, 19.97], [0.68, 15.64, 20.64], [2.04, 13.38, 21.27], [0.68, 11.1, 21.89], [2.04, 8.84, 22.55], [3.4, 12.91, 2.41], [4.76, 15.18, 3.06], [3.39, 9.29, 3.68], [4.75, 11.55, 4.31], [3.39, 13.81, 4.98], [4.75, 16.08, 5.63], [3.38, 10.19, 6.24], [4.75, 12.43, 6.88], [3.38, 14.71, 7.52], [4.75, 8.83, 8.17], [3.38, 11.09, 8.81], [4.75, 13.36, 9.42], [3.38, 15.62, 10.08], [4.77, 9.7, 10.75], [3.4, 12.02, 11.29], [4.73, 14.2, 11.92], [3.4, 10.14, 13.01], [4.77, 16.11, 13.62], [3.4, 13.79, 14.17], [4.77, 11.56, 14.87], [3.41, 9.3, 15.52], [4.76, 15.18, 16.14], [3.4, 12.92, 16.76], [4.77, 10.65, 17.44], [3.4, 8.37, 18.08], [4.76, 14.28, 18.7], [3.4, 12.03, 19.34], [4.76, 9.75, 19.97], [3.4, 15.63, 20.64], [4.76, 13.38, 21.27], [3.4, 11.1, 21.89], [4.76, 8.84, 22.55]]}, "run_times": ["search for forms and paths on the learned potential PET-MAD, 2 runs (151 to 153 atoms): 695 to 1,630 s each on 16 vCPUs (AMD EPYC).", "r²SCAN relaxations of forms, paths and saddles in the DFT code, 14 runs (151 to 153 atoms): 192 to 1,679 s each on 16 vCPUs (AMD EPYC, Intel Xeon).", "search for forms and paths on the learned potential PET-MAD, 11 runs (107 to 153 atoms): 2 to 502 s each on 8 vCPUs (AMD EPYC, Intel Xeon).", "r²SCAN single point, with a search for lower electronic states, in the DFT code, 24 runs (107 to 153 atoms): 40 to 54 s each on one H200.", "PBEsol stresses of the perfect crystal, for its lattice, in the DFT code (1 atoms): 5 s on 16 vCPUs (AMD EPYC).", "PBEsol single point, with a search for lower electronic states, in the DFT code, 6 runs (151 to 153 atoms): 392 to 783 s each on 16 vCPUs (AMD EPYC, Intel Xeon).", "RPBE stresses of the perfect crystal, for its lattice, in the DFT code (1 atoms): 5 s on 16 vCPUs (AMD EPYC).", "RPBE single point, with a search for lower electronic states, in the DFT code, 6 runs (151 to 153 atoms): 405 to 617 s each on 16 vCPUs (AMD EPYC, Intel Xeon).", "PBEsol single point, with a search for lower electronic states, in the DFT code (152 atoms): 20 s on one H200.", "RPBE single point, with a search for lower electronic states, in the DFT code (152 atoms): 25 s on one H200.", "r²SCAN relaxations of forms, paths and saddles in the DFT code, 5 runs (107 to 109 atoms): 592 to 1,720 s each on 8 vCPUs (AMD EPYC).", "PBEsol single point, with a search for lower electronic states, in the DFT code, 5 runs (107 to 109 atoms): 218 to 242 s each on 8 vCPUs (AMD EPYC, Intel Xeon).", "RPBE single point, with a search for lower electronic states, in the DFT code, 5 runs (107 to 109 atoms): 185 to 425 s each on 8 vCPUs (AMD EPYC).", "r²SCAN single point, with a search for lower electronic states, in the DFT code (109 atoms): 43 s on one H100."]}